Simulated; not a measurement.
{"material": "Im-3m V(100) on Pnnm In₄Se₃(010)", "family": "metals on semiconductors and insulators", "design": {"substrate": "In4Se3", "film": "V", "fit": 1}, "method": "One abrupt interface between two stoichiometric slabs in vacuum, at 0 K, with the film strained to the substrate. Indices are on the axes of each space group's standard setting. Each crystal was relaxed beforehand in r²SCAN+rVV10 in VASP. The learned potential PET-MAD ranked its faces and endings, and with D3 chose the arrangement, and but for magnetic metals and some other magnets set the film's thinning and inner displacements and each slab's far face, which DFT holds as they are. r²SCAN+rVV10 in our DFT code (PAW, 480 eV, dipole correction) relaxed up to 6 Å on each side of the interface, and the same atoms of each slab alone, for up to three pairs of endings. The values are those of the pair with the highest work of separation less the cost of its two cuts, which is the potential's less what the bare slabs gain in DFT. Band edges are those of the unstrained bulk crystals in HSE06, plus any spin–orbit shift from r²SCAN in VASP, lined up by the atoms' potentials in each slab's middle, and followed to the interface along any field there.", "check_against_measurements": {"summary": "The barriers were compared with published measurements on 249 pairs, whatever face was measured and with a pair's two barriers related by its measured gap, and were 0.45 eV off for electrons and 0.53 for holes (root mean square), with the largest misses on wide gaps. Their differences between two substrates under one metal beat predicting none, though for electrons only narrowly without the gaps of over 5 eV, but those between two metals on one substrate didn't: they were 0.44 eV off against 0.38, though 70% of those measured at 0.2 eV or more had the right sign. The works were compared with those of 62 pairs, mostly from liquid drops on ceramics or glass and then raised by 28% (the median by which the solid metals' calculated surface energies exceed their liquids' measured surface tensions), and were 0.76 J/m² too high on average, most of all on nitrides, SiC and diamond, and their differences were worse than predicting none (1.04 against 0.54 J/m²). The dipole is unchecked. Where two metals' barriers were calculated to differ by 0.65 eV or more, the measured difference was typically a third of that, so a ranking of metals is the calculation's, and may not hold in real contacts. The 25 electron barriers that were calculated at 0.6 eV or less, with 1.5 eV or more for holes, were 0.5 eV too low on average. About a fifth of the library was added after this comparison: most of its magnets, ordered alloys and semimetals, every crystal of over 24 atoms, and those with Pr, Nd or a noble gas. Eleven electron barriers with those metals, seven of them Cr's, were then 0.77 eV off, or 0.43 without Cr on BN, which was 2.2 eV too low. Three more were stopped unfinished.", "properties": {"electron barrier": {"bar": "missed, with an error in a change of substrate of 0.63 eV, against a bar of 0.40 and 1.31 for predicting no change", "least_change_taken_as_resolved": "0.65 eV"}, "hole barrier": {"bar": "missed, with an error in a change of substrate of 0.80 eV, against a bar of 0.40 and 1.71 for predicting no change", "least_change_taken_as_resolved": "0.8 eV"}}, "failed": {"a barrier's change between two metals on one substrate": "an error of 0.44 eV, against a bar of 0.40 and 0.38 for predicting no change", "work of separation": "an error in a change of 1.04 J/m², against a bar of 0.45 and 0.54 for predicting no change"}}, "known_limit": "Against measurements of liquid metals on crystals with a gap, this method's works of separation did worse than predicting no change. They are those of ideal, clean faces, and can be many times the measured ones, above all on diamond, SiC and nitrides.", "warnings": ["V is taken to have no magnetic order, and so has no spin here, whether or not r²SCAN would give it a moment.", "Only those faces of In₄Se₃ that have small cells were tried, so it may have one of lower energy.", "Nothing tests how far the two crystals would react in time, or whether this interface could be grown. Other faces, endings or oxygen contents can give very different values."], "caution": "Some of these results are doubtful; see the notes after them.", "substrate": {"formula": "In4Se3", "space_group": "Pnnm", "lattice_lengths_A": [12.372, 15.444, 4.085], "face": "(010)", "cells_in_the_ending": 1, "outer_planes_before_relaxing": "InSe, In at 1.7 Å, Se at 2.6 Å", "on_the_relaxed_bare_face": "each element's outermost atom lies at a depth of 0.0 Å for Se and 0.4 Å for In", "hse06_gap_eV": 0.62, "r2scan_rvv10_gap_without_spin_orbit_coupling_eV": 0.45, "spin_orbit_coupling_included": true, "bare_ionisation_energy_eV": 4.86, "bare_electron_affinity_eV": 4.23}, "film": {"formula": "V", "space_group": "Im-3m", "lattice_lengths_A": [2.979, 2.979, 2.979], "face": "(100)", "cells_in_the_ending": 1, "outer_planes_before_relaxing": "V, V at 1.5 Å, V at 3.0 Å", "note": "The lattice lengths are the unstrained crystal's, and the bare levels the strained film's.", "bare_work_function_eV": 4.05}, "fit": "6 cells of V(100) on 1 of In₄Se₃(010), with [01-1] along [001], in 50.5 Å² and 90 atoms; the film is strained by −2.1% and −3.0% in the plane and +2.7% along its normal", "values": {"electron_barrier_eV": 0.07, "hole_barrier_eV": 0.55, "work_of_separation_J_per_m2": 2.33, "shortest_distance_across_A": 2.42, "interface_dipole_eV": -0.26}, "standard_errors": {"electron_barrier_eV": 0.2, "hole_barrier_eV": 0.2, "interface_dipole_eV": 0.2}, "definitions": {"electron_barrier_eV": "The substrate's conduction edge less the Fermi level.", "hole_barrier_eV": "The Fermi level less the substrate's valence edge.", "work_of_separation_J_per_m2": "The energy to part the interface into two relaxed slabs, with the film still strained.", "shortest_distance_across_A": "The shortest distance between an atom of the substrate and one of the film.", "interface_dipole_eV": "How far joining raises the film's levels against the substrate's, from where a common vacuum level puts them.", "standard_errors": "Rough allowances for tied endings, a field in a slab, charge in r²SCAN's bands or a semimetal's gap on the k-mesh. They aren't statistical, and leave out the method's own error."}, "search": ["the learned potential PET-MAD, with D3's dispersion, relaxed 32 placings, and has a work of separation of 2.45 J/m² for this one", "In₄Se₃ ends, before relaxing and in one cell of its face, in InSe, In at 1.7 Å, Se at 2.6 Å"], "other_endings": [], "bonding": "shortest distance across 2.42 Å (V–Se, the film's atom first); contacts within 1.17 times their covalent radii and 0.7 Å of both atoms' shortest: V–Se 17.8 per nm² at 2.42–2.71 Å, V–In 19.8 per nm² at 2.72–3.16 Å", "structure": {"cell_A": [[4.085, 0.0, 0.0], [0.0, 12.372, 0.0], [0.0, 0.0, 50.4]], "symbols": "In Se In Se In In Se Se In In Se In Se In In Se In Se In In Se Se In In Se In Se In In Se In Se In In Se Se In In Se In Se In V V V V V V V V V V V V V V V V V V V V V V V V V V V V V V V V V V V V V V V V V V V V V V V V", "substrate_atoms": 42, "positions_from_the_learned_potential_A": [[4.08, 11.02, 7.57], [4.08, 8.15, 7.2], [2.04, 7.89, 8.83], [2.04, 10.44, 9.87], [2.05, 6.51, 11.24], [4.08, 10.43, 11.7], [2.05, 1.74, 11.73], [0.01, 7.88, 12.49], [2.04, 4.15, 12.78], [0.01, 0.52, 13.02], [0.0, 4.32, 14.53], [2.04, 7.49, 14.89], [2.04, 10.44, 14.89], [0.0, 1.78, 15.49], [0.0, 10.59, 16.56], [2.04, 1.93, 17.16], [2.04, 4.88, 17.17], [0.0, 8.05, 17.53], [0.0, 12.06, 18.92], [2.04, 8.18, 19.28], [0.0, 4.46, 19.56], [2.04, 10.65, 20.22], [0.0, 1.99, 20.49], [2.04, 5.87, 20.86], [2.04, 1.87, 22.25], [0.0, 11.07, 22.61], [0.0, 8.11, 22.62], [2.04, 4.41, 23.21], [2.04, 7.97, 24.29], [0.0, 4.26, 24.88], [0.0, 1.3, 24.89], [2.04, 10.51, 25.25], [2.05, 6.83, 26.87], [0.0, 10.5, 26.98], [2.03, 2.02, 27.37], [0.0, 8.11, 28.09], [2.0, 4.43, 28.59], [4.08, 0.57, 28.35], [4.06, 3.94, 30.65], [2.02, 10.25, 30.87], [4.06, 7.67, 31.42], [4.06, 12.35, 31.01], [2.02, 5.88, 43.2], [2.03, 3.82, 41.8], [2.03, 5.89, 40.28], [4.07, 5.89, 38.72], [2.03, 5.91, 37.24], [4.07, 5.9, 35.7], [2.02, 5.8, 34.17], [4.06, 5.52, 32.63], [2.02, 10.01, 43.2], [2.03, 7.95, 41.8], [2.03, 10.01, 40.28], [4.07, 10.02, 38.72], [2.03, 10.01, 37.19], [4.07, 10.01, 35.62], [2.02, 10.03, 34.08], [4.06, 9.96, 32.68], [4.06, 7.95, 43.2], [4.07, 5.89, 41.8], [4.07, 7.95, 40.28], [2.03, 7.95, 38.72], [4.07, 7.97, 37.21], [2.02, 7.94, 35.62], [4.06, 7.89, 34.13], [2.02, 7.8, 32.69], [2.02, 1.76, 43.2], [2.03, 12.07, 41.8], [2.03, 1.77, 40.28], [4.07, 1.77, 38.72], [2.03, 1.75, 37.24], [4.07, 1.77, 35.73], [2.02, 1.92, 34.2], [4.05, 2.27, 32.6], [4.06, 12.07, 43.2], [4.07, 10.01, 41.8], [4.07, 12.08, 40.28], [2.03, 12.08, 38.72], [4.07, 12.06, 37.2], [2.02, 12.09, 35.63], [4.06, 12.16, 34.1], [2.02, 0.06, 32.85], [4.06, 3.82, 43.2], [4.07, 1.76, 41.8], [4.07, 3.83, 40.28], [2.03, 3.83, 38.72], [4.07, 3.83, 37.26], [2.02, 3.83, 35.78], [4.06, 3.83, 34.33], [2.02, 3.9, 32.41]], "relaxed_positions_A": [[4.08, 11.02, 7.57], [4.08, 8.15, 7.2], [2.04, 7.89, 8.83], [2.04, 10.44, 9.87], [2.05, 6.51, 11.24], [4.08, 10.43, 11.7], [2.05, 1.74, 11.73], [0.01, 7.88, 12.49], [2.04, 4.15, 12.78], [0.01, 0.52, 13.02], [0.0, 4.32, 14.53], [2.04, 7.49, 14.89], [2.04, 10.44, 14.89], [0.0, 1.78, 15.49], [0.0, 10.59, 16.56], [2.04, 1.93, 17.16], [2.04, 4.88, 17.17], [0.0, 8.05, 17.53], [0.0, 12.06, 18.92], [2.04, 8.18, 19.28], [0.0, 4.46, 19.56], [2.04, 10.65, 20.22], [0.0, 1.99, 20.49], [2.04, 5.87, 20.86], [2.04, 1.87, 22.25], [0.0, 11.07, 22.61], [0.0, 8.11, 22.62], [2.04, 4.41, 23.21], [2.04, 7.97, 24.29], [0.0, 4.26, 24.88], [0.0, 1.3, 24.89], [2.04, 10.51, 25.25], [2.04, 6.82, 26.87], [0.0, 10.5, 26.98], [2.04, 2.04, 27.36], [0.0, 8.12, 28.1], [2.03, 4.45, 28.61], [4.08, 0.58, 28.35], [4.07, 3.93, 30.68], [2.02, 10.25, 30.99], [4.06, 7.71, 31.48], [4.06, 12.3, 30.98], [2.01, 5.9, 43.23], [2.02, 3.84, 41.84], [2.02, 5.9, 40.31], [4.06, 5.9, 38.76], [2.02, 5.92, 37.26], [4.07, 5.91, 35.74], [2.02, 5.8, 34.22], [4.06, 5.52, 32.66], [2.01, 10.02, 43.23], [2.02, 7.96, 41.84], [2.02, 10.03, 40.31], [4.06, 10.03, 38.76], [2.02, 10.02, 37.23], [4.07, 10.03, 35.66], [2.02, 10.04, 34.14], [4.06, 9.99, 32.77], [4.06, 7.96, 43.23], [4.06, 5.9, 41.84], [4.06, 7.96, 40.31], [2.02, 7.97, 38.76], [4.07, 7.97, 37.23], [2.02, 7.96, 35.68], [4.07, 7.92, 34.18], [2.02, 7.73, 32.78], [2.01, 1.77, 43.23], [2.02, 12.08, 41.84], [2.02, 1.78, 40.31], [4.06, 1.78, 38.76], [2.02, 1.76, 37.27], [4.07, 1.75, 35.77], [2.02, 1.9, 34.23], [4.06, 2.2, 32.6], [4.06, 12.08, 43.23], [4.06, 10.02, 41.84], [4.06, 12.09, 40.31], [2.02, 12.09, 38.76], [4.07, 12.07, 37.24], [2.02, 12.08, 35.68], [4.07, 12.15, 34.13], [2.02, 0.17, 32.83], [4.06, 3.83, 43.23], [4.06, 1.77, 41.84], [4.06, 3.84, 40.31], [2.02, 3.84, 38.76], [4.07, 3.84, 37.28], [2.02, 3.84, 35.82], [4.06, 3.82, 34.32], [2.02, 3.88, 32.44]], "largest_force_eV_per_A": 0.042}, "notes_on_the_results": {"warnings": ["The Fermi level has reached r²SCAN's own conduction band, whose carriers hold it back, so the barriers are less sure. The edges are read just behind the relaxed atoms.", "The joined cell has rearranged, moving an atom of Se in In₄Se₃ by 7.0 Å, and another search could end elsewhere.", "The crystals have begun to react or mix, and the values include that. These atoms have lost at least half of their shortest bonds to their own crystal, and are bonded to the other: 1 In of In₄Se₃ (from Se to V)."]}, "run_times": ["structure search with the learned potential PET-MAD and D3 (90 atoms): 168 s on 16 vCPUs (AMD EPYC).", "r²SCAN+rVV10 potentials and edges of a bulk crystal in our DFT code (28 atoms): 11 s on 16 vCPUs (AMD EPYC).", "HSE06 band edges of a bulk crystal in our DFT code (28 atoms): 13 s on 60 vCPUs (AMD EPYC).", "r²SCAN+rVV10 relaxation of a slab in our DFT code, 3 runs (42 to 90 atoms): 56 to 598 s each on 16 vCPUs (AMD EPYC, Intel Xeon).", "r²SCAN+rVV10 single point of a slab in our DFT code, 3 runs (42 to 90 atoms): 93 to 347 s each on 16 vCPUs (AMD EPYC, Intel Xeon)."]}